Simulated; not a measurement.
{"property": "energy of slip along a plane", "host": "RuAl", "host_structure": "B2", "slip": "slip by [0 0 1] on (1 1 0)", "condition": "−3% of normal strain", "series": ["The slip by [0 0 1] on (1 1 0) in B2 RuAl, by normal strain"], "definition": "It's the generalised stacking-fault energy: the excess over the perfect crystal, for each unit of area, as the crystal above a plane slips on that below. Its highest value is the unstable fault energy, and isn't a dislocation's Peierls barrier. On the straight path the atoms and the cell relax only along the normal. Its second half mirrors its first. On the free path they also relax sideways, at right angles to the vector. No atom relaxes along the vector, and the plane keeps its smallest cell, so a lower route may exist. The strain lies along the normal, with the plane's lattice held. Every functional's energy is at r²SCAN's constant normal stress, and counts the work done against that, which is most of the strain's effect, so their agreement on it says little.", "method": "r²SCAN, with plane waves and PAW, in a leaning periodic cell of 22 atoms with no vacuum, and one slip plane in its 23 Å. The learned potential PET-MAD mapped 121 shifts, up to 1.0 Å to either side of the straight path, in the unstrained neutral crystal. Its lowest route gave the free path's starts. The plane waves faded out smoothly about a cutoff of 450 eV, with Gaussian smearing of 0.2 eV, and energies are taken to zero width. It was relaxed on 11×8×1 (generalised) k-points, and its energy is on 19×13×2 (generalised). The DFT code's search for lower electronic states ran on each final structure, and included magnetic ones. PBEsol, RPBE and LDA repeated the highest points as single points on r²SCAN's structures, at 360, 360 and 360 eV. The structures were scaled by 0.998 for PBEsol, 1.013 for RPBE and 0.990 for LDA, which brings the pure host to that functional's own volume. There is no spin–orbit coupling, and no vibration or temperature. Neighbours are listed out to 3.15 Å, or to 1.22 times the nearest one's distance if that is more.", "known_errors": "The energy of slip hasn't been checked against measurements. Cells half as long again moved six curves' tops by 0.3% on average. A search on a wider grid, with about four times the points, found no lower unbroken path for any of 20 curves drawn at random. The effect of strain or of carriers hasn't been checked against measurements.", "doubts": ["Some of these results are doubtful; see the notes after them."], "geometry_r2SCAN": {"vector_in_the_printed_cells_ang": [-2.983, 0.0, 0.0], "its_length_ang": 2.983, "gap_between_the_atomic_planes_ang": 2.046}, "straight_path": {"highest_energy_mJ_per_m2": {"r2SCAN": 1515, "PBEsol": 1589, "RPBE": 1421, "LDA": 1602}, "agreement": "The methods agree on the sign. They span 181, or 12% of their mean size.", "its_share_of_the_vector": 0.5, "steepest_slope_r2SCAN_GPa": 20.84, "curve_r2SCAN": {"share_of_the_vector": [0.1, 0.2, 0.3, 0.4, 0.5], "energy_mJ_per_m2": [315, 914, 1327, 1486, 1515], "restoring_stress_GPa": [18.58, 18.41, 9.18, 2.93, 0.0], "expansion_along_the_normal_ang": [0.04, 0.13, 0.21, 0.27, 0.28], "largest_moment_muB": [0.0, 0.0, 0.0, 0.21, 0.26], "shortest_distance_across_the_plane_ang": ["Ru–Al 2.42", "Al–Ru 2.39", "Ru–Al 2.38", "Al–Ru 2.38", "Ru–Al 2.38"]}, "at_the_highest_point_r2SCAN": {"on_the_coarser_mesh_mJ_per_m2": 1494, "nearest_inequivalent_atoms": [{"element": "Ru", "height_ang": -3.11, "neighbours_ang": "2 Al at 2.431, 2 Al at 2.524, 4 Al at 2.584, 2 Ru at 2.903, 2 Ru at 2.983, 2 Ru at 3.043", "bader_charge_e": -2.4, "moment_muB": 0.03}, {"element": "Al", "height_ang": -3.04, "neighbours_ang": "2 Ru at 2.544, 4 Ru at 2.584, 2 Ru at 2.597, 2 Al at 2.807, 4 Al at 2.981", "bader_charge_e": 2.16, "moment_muB": -0.0}, {"element": "Al", "height_ang": -1.19, "neighbours_ang": "1 Ru at 2.375, 2 Ru at 2.431, 4 Ru at 2.598, 2 Al at 2.807, 2 Al at 2.983", "bader_charge_e": 2.03, "moment_muB": -0.0}, {"element": "Ru", "height_ang": -0.91, "neighbours_ang": "1 Al at 2.375, 6 Al at 2.598, 2 Ru at 2.983, 2 Ru at 3.043", "bader_charge_e": -1.79, "moment_muB": 0.26}, {"element": "Ru", "height_ang": 1.19, "neighbours_ang": "1 Al at 2.375, 6 Al at 2.598, 2 Ru at 2.983, 2 Ru at 3.043", "bader_charge_e": -1.79, "moment_muB": 0.26}, {"element": "Al", "height_ang": 1.46, "neighbours_ang": "1 Ru at 2.375, 2 Ru at 2.431, 4 Ru at 2.598, 2 Al at 2.807, 2 Al at 2.983", "bader_charge_e": 2.03, "moment_muB": -0.0}], "cell_ang": [[2.983, 0.0, 0.0], [0.0, 4.219, 0.0], [-1.492, -2.109, 22.79]], "atoms_ang": ["Ru 0.000 2.109 1.027", "Al 1.492 0.000 1.018", "Ru 0.000 0.000 3.058", "Al 1.492 2.109 3.082", "Ru 0.000 2.109 5.134", "Al 1.492 0.000 5.092", "Ru 0.000 0.000 7.129", "Al 1.492 2.109 7.196", "Ru 0.000 2.109 9.322", "Al 1.492 0.000 9.048", "Ru 1.492 0.000 11.423", "Al 0.000 2.109 11.697", "Ru 1.492 2.109 13.616", "Al 0.000 0.000 13.549", "Ru 1.492 0.000 15.610", "Al 0.000 2.109 15.652", "Ru 1.492 2.109 17.687", "Al 0.000 0.000 17.663", "Ru 1.492 0.000 19.717", "Al 0.000 2.109 19.727", "Ru 1.492 2.109 21.767", "Al 0.000 0.000 21.767"]}}, "free_path": {"highest_energy_mJ_per_m2": {"r2SCAN": 1247, "PBEsol": 1227, "RPBE": 1125, "LDA": 1253}, "agreement": "The methods agree on the sign. They span 128, or 11% of their mean size.", "its_share_of_the_vector": 0.3, "curve_r2SCAN": {"share_of_the_vector": [0.1, 0.2, 0.3, 0.4, 0.5, 0.6, 0.7, 0.8, 0.9], "energy_mJ_per_m2": [309, 912, 1247, 987, 812, 987, 1247, 912, 309], "restoring_stress_GPa": [18.57, 18.46, 0.01, -10.29, 0.0, 10.29, -0.01, -18.46, -18.57], "expansion_along_the_normal_ang": [0.04, 0.13, 0.16, 0.16, 0.15, 0.16, 0.16, 0.13, 0.04], "move_to_the_side_ang": [0.01, 0.02, 0.87, 1.38, 1.51, 1.38, 0.87, 0.02, 0.01], "shortest_distance_across_the_plane_ang": ["Al–Ru 2.42", "Ru–Al 2.39", "Ru–Al 2.48", "Ru–Ru 2.48", "Ru–Ru 2.60", "Ru–Ru 2.48", "Ru–Al 2.48", "Ru–Al 2.39", "Al–Ru 2.42"]}, "at_the_highest_point_r2SCAN": {"on_the_coarser_mesh_mJ_per_m2": 1235, "nearest_inequivalent_atoms": [{"element": "Ru", "height_ang": -3.08, "neighbours_ang": "2 Al at 2.470, 2 Al at 2.533, 2 Al at 2.581, 2 Al at 2.587, 1 Ru at 2.928, 1 Ru at 2.936, 3 Ru at 2.982, 1 Ru at 2.995", "bader_charge_e": -2.3}, {"element": "Al", "height_ang": -3.08, "neighbours_ang": "2 Ru at 2.530, 4 Ru at 2.582, 2 Ru at 2.587, 1 Al at 2.848, 1 Al at 2.912, 1 Al at 2.939, 1 Al at 2.950, 2 Al at 2.983", "bader_charge_e": 2.16}, {"element": "Al", "height_ang": -1.12, "neighbours_ang": "2 Ru at 2.470, 1 Ru at 2.483, 2 Ru at 2.564, 2 Ru at 2.611, 1 Al at 2.798, 1 Al at 2.848, 1 Al at 2.912, 2 Al at 2.983", "bader_charge_e": 2.07}, {"element": "Ru", "height_ang": -0.97, "neighbours_ang": "1 Al at 2.483, 2 Al at 2.564, 1 Ru at 2.580, 2 Al at 2.582, 2 Al at 2.611, 3 Ru at 2.982, 1 Ru at 2.995", "bader_charge_e": -1.92}, {"element": "Ru", "height_ang": 1.12, "neighbours_ang": "1 Al at 2.483, 2 Al at 2.564, 1 Ru at 2.580, 2 Al at 2.582, 2 Al at 2.611, 3 Ru at 2.982, 1 Ru at 2.995", "bader_charge_e": -1.92}, {"element": "Al", "height_ang": 1.26, "neighbours_ang": "2 Ru at 2.470, 1 Ru at 2.483, 2 Ru at 2.564, 2 Ru at 2.611, 1 Al at 2.798, 1 Al at 2.848, 1 Al at 2.913, 2 Al at 2.983", "bader_charge_e": 2.07}], "cell_ang": [[2.983, 0.0, 0.0], [0.0, 4.219, 0.0], [-0.895, 1.241, 22.671]], "atoms_ang": ["Ru 0.000 2.239 1.000", "Al 1.492 4.348 0.995", "Ru 0.000 4.348 3.040", "Al 1.492 2.240 3.048", "Ru 0.000 2.241 5.094", "Al 1.492 4.348 5.084", "Ru 0.000 4.345 7.131", "Al 1.492 2.232 7.138", "Ru 0.000 2.247 9.246", "Al 1.492 4.385 9.099", "Ru 2.088 3.475 11.331", "Al 0.597 1.337 11.477", "Ru 2.088 1.377 13.446", "Al 0.597 3.491 13.438", "Ru 2.088 3.481 15.482", "Al 0.597 1.373 15.492", "Ru 2.088 1.375 17.537", "Al 0.597 3.483 17.528", "Ru 2.088 3.484 19.576", "Al 0.597 1.374 19.581", "Ru 2.088 1.372 21.624", "Al 0.597 3.481 21.624"]}}, "perfect_crystal_r2SCAN": {"space_group": "Pm-3m (221)", "unstrained_cell_to_which_the_indices_refer": {"a_ang": 2.983, "b_ang": 2.983, "c_ang": 2.983, "alpha": 90.0, "beta": 90.0, "gamma": 90.0}, "bulk_modulus_at_fixed_shape_and_sites_GPa": 220, "stress_xx_yy_zz_GPa_tension_positive": [-5.3, -3.8, -13.0], "atoms": [{"element": "Ru", "neighbours_ang": "4 Al at 2.532, 4 Al at 2.584, 4 Ru at 2.939, 2 Ru at 2.983", "bader_charge_e": -2.16}, {"element": "Al", "neighbours_ang": "4 Ru at 2.532, 4 Ru at 2.584, 4 Al at 2.939, 2 Al at 2.983", "bader_charge_e": 2.16}]}, "notes_on_the_results": {"doubts": ["r²SCAN gave atoms moments of up to 0.26 μB, though the host isn't a magnet. It tends to overstate metals' magnetism.", "The free path has a cusp or a jump between two of its points, so its true top may lie between them."]}, "run_times": ["r²SCAN relaxation of the perfect crystal, in the DFT code (2 atoms): 15 s on 8 vCPUs (AMD EPYC).", "a search of paths of slip on the learned potential PET-MAD (12 atoms): 22 s on 16 vCPUs (AMD EPYC).", "r²SCAN single points of the perfect crystal, in the DFT code (22 atoms): 246 s on 8 vCPUs (AMD EPYC).", "r²SCAN relaxations and single points along a slip, in the DFT code, 3 runs (22 atoms): 596 to 2,034 s each on 16 vCPUs (AMD EPYC, Intel Xeon 6975P-C).", "PBEsol search for the perfect crystal's volume, in the DFT code (2 atoms): 6 s on 8 vCPUs (AMD EPYC).", "PBEsol single points on r²SCAN's structures, in the DFT code (22 atoms): 281 s on 16 vCPUs (Intel Xeon).", "RPBE search for the perfect crystal's volume, in the DFT code (2 atoms): 9 s on 8 vCPUs (AMD EPYC).", "RPBE single points on r²SCAN's structures, in the DFT code (22 atoms): 288 s on 16 vCPUs (Intel Xeon).", "LDA search for the perfect crystal's volume, in the DFT code (2 atoms): 6 s on 8 vCPUs (AMD EPYC).", "LDA single points on r²SCAN's structures, in the DFT code (22 atoms): 187 s on 16 vCPUs (Intel Xeon)."]}